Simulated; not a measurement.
{"material": "amorphous Mg₆₄Si₃₆ oxynitride with 17% N", "family": "silicate, aluminate and oxynitride glasses", "design": {"Al": 0, "Mg": 64, "Sr": 0, "La": 0, "Y": 0, "Sc": 0, "Ta": 0, "Ti": 0, "nitrogen": 17}, "nominal_atomic_percent": {"Mg": 28.4, "Si": 15.97, "O": 46.17, "N": 9.46}, "method": "One small cell of this glass, which a learned potential quenched from the melt. r²SCAN in the DFT code relaxed the atoms without spin, in a cell whose volume the potential had set, and HSE06 was run on the result. A gap lies between a cell's highest filled and lowest empty levels at Γ, so tail and defect states count. The formation energy is from the elements' crystals and O₂ and N₂ molecules, with no correction. The quench is many orders of magnitude faster than any real melt's, and the glass has no hydrogen or pores, so a deposited film may be denser or lighter. This composition may crystallise, unmix or lose nitrogen when it is really melted.", "check_against_measurements": "None of these values has been checked against measurements.", "atoms_in_the_cell": {"Mg": 23, "N": 8, "O": 37, "Si": 13}, "shows_crystalline_order": false, "formation_energy_ev_per_atom": -2.543, "r2scan_gap_ev": 3.475, "hse06_gap_ev": 4.386, "relaxation": {"converged": true, "steps": 7, "energy_change_ev": -0.067, "largest_force_left_ev_per_angstrom": 0.042}, "structure_from_the_learned_potential": {"cubic_cell_side_angstrom": 9.854, "positions_angstrom": {"Mg": [[9.21, 4.161, 8.16], [9.14, 3.209, 5.146], [6.008, 3.181, 3.311], [7.11, 7.068, 0.677], [3.553, 3.704, 5.259], [9.529, 7.958, 2.469], [4.581, 0.705, 5.463], [5.326, 2.012, 9.15], [2.354, 8.339, 6.652], [0.237, 1.115, 2.118], [2.685, 8.581, 3.362], [3.957, 5.837, 2.842], [2.573, 2.464, 7.804], [6.416, 5.141, 8.245], [7.261, 0.104, 1.095], [1.291, 5.862, 0.446], [8.001, 0.419, 4.578], [7.63, 5.692, 5.438], [1.8, 3.778, 2.604], [8.616, 7.914, 7.562], [4.624, 9.329, 8.388], [6.128, 8.046, 6.052], [2.764, 0.177, 0.328]], "N": [[1.68, 1.857, 3.348], [3.304, 5.663, 0.72], [6.069, 1.788, 6.985], [9.519, 5.122, 4.28], [0.729, 0.371, 0.164], [7.908, 4.0, 6.636], [3.255, 2.875, 1.394], [2.561, 4.972, 4.008]], "O": [[8.729, 9.761, 2.718], [3.658, 8.357, 9.741], [1.159, 7.317, 3.58], [2.067, 9.475, 5.003], [7.883, 3.888, 2.422], [6.358, 0.13, 8.985], [4.958, 3.9, 9.245], [9.098, 2.3, 0.788], [7.65, 9.389, 6.598], [6.387, 8.409, 1.9], [0.008, 1.39, 5.333], [0.761, 5.507, 8.414], [4.347, 7.621, 3.385], [3.309, 0.176, 2.17], [3.162, 6.624, 8.005], [7.788, 4.33, 9.596], [8.375, 6.45, 2.051], [7.353, 2.314, 4.62], [8.486, 8.354, 9.579], [1.503, 6.464, 6.045], [6.708, 7.075, 4.355], [5.54, 4.012, 5.299], [2.722, 1.884, 5.903], [7.217, 6.691, 7.085], [0.897, 7.711, 0.841], [6.568, 2.091, 1.041], [3.625, 1.126, 8.735], [2.717, 4.244, 6.993], [6.033, 9.512, 4.353], [5.255, 4.549, 2.081], [4.376, 8.842, 6.567], [0.395, 4.672, 1.668], [4.415, 2.035, 3.809], [0.679, 8.414, 7.959], [0.757, 2.736, 8.469], [8.52, 1.312, 8.32], [5.587, 6.629, 9.334]], "Si": [[9.013, 5.104, 2.635], [1.251, 5.923, 4.441], [1.574, 1.183, 4.936], [2.019, 5.615, 7.391], [3.294, 1.728, 2.65], [0.28, 8.651, 9.535], [7.723, 3.226, 0.919], [3.968, 6.801, 9.49], [9.789, 1.632, 9.262], [4.222, 4.176, 0.834], [7.171, 0.693, 7.658], [5.892, 8.157, 3.422], [6.681, 3.04, 5.994]]}}, "structure_relaxed_by_dft": {"cubic_cell_side_angstrom": 9.854, "positions_angstrom": {"Mg": [[9.212, 4.166, 8.17], [9.143, 3.212, 5.159], [5.997, 3.176, 3.32], [7.091, 7.054, 0.687], [3.542, 3.682, 5.235], [9.509, 7.961, 2.467], [4.607, 0.715, 5.47], [5.319, 2.018, 9.144], [2.344, 8.336, 6.634], [0.258, 1.111, 2.11], [2.671, 8.567, 3.364], [3.976, 5.839, 2.856], [2.58, 2.459, 7.804], [6.411, 5.129, 8.243], [7.264, 0.082, 1.059], [1.295, 5.873, 0.436], [7.994, 0.435, 4.575], [7.638, 5.706, 5.433], [1.823, 3.783, 2.558], [8.583, 7.949, 7.595], [4.607, 9.321, 8.375], [6.123, 8.055, 6.055], [2.788, 0.192, 0.339]], "N": [[1.679, 1.877, 3.362], [3.303, 5.656, 0.744], [6.042, 1.786, 6.971], [9.51, 5.122, 4.285], [0.748, 0.373, 0.151], [7.896, 4.005, 6.653], [3.271, 2.843, 1.371], [2.56, 4.962, 3.99]], "O": [[8.735, 9.773, 2.717], [3.657, 8.352, 9.749], [1.137, 7.305, 3.574], [2.03, 9.468, 4.992], [7.896, 3.877, 2.428], [6.34, 0.123, 8.97], [4.965, 3.905, 9.243], [9.141, 2.32, 0.788], [7.647, 9.409, 6.598], [6.38, 8.409, 1.9], [0.009, 1.403, 5.361], [0.778, 5.499, 8.404], [4.346, 7.628, 3.414], [3.295, 0.162, 2.189], [3.167, 6.628, 8.005], [7.786, 4.333, 9.599], [8.37, 6.445, 2.047], [7.362, 2.331, 4.617], [8.484, 8.372, 9.612], [1.511, 6.457, 6.041], [6.709, 7.085, 4.352], [5.539, 4.006, 5.297], [2.729, 1.863, 5.91], [7.224, 6.697, 7.084], [0.894, 7.716, 0.853], [6.599, 2.087, 1.011], [3.634, 1.12, 8.732], [2.728, 4.24, 6.991], [6.04, 9.516, 4.361], [5.254, 4.534, 2.087], [4.358, 8.846, 6.554], [0.402, 4.691, 1.663], [4.411, 2.025, 3.804], [0.66, 8.403, 7.97], [0.754, 2.739, 8.453], [8.499, 1.32, 8.342], [5.585, 6.623, 9.326]], "Si": [[9.021, 5.102, 2.633], [1.257, 5.912, 4.432], [1.564, 1.185, 4.943], [2.038, 5.611, 7.387], [3.285, 1.722, 2.649], [0.282, 8.653, 9.546], [7.75, 3.225, 0.919], [3.968, 6.79, 9.509], [9.798, 1.632, 9.252], [4.224, 4.164, 0.835], [7.155, 0.703, 7.657], [5.887, 8.171, 3.425], [6.678, 3.04, 6.0]]}}, "run_times": ["a learned potential's quench at 7 K/ps in LAMMPS, 4 melts to a run, 4 runs (401 atoms): 4,801 to 5,600 s each on 4 vCPUs (AMD EPYC).", "a learned potential's quench of 6 small cells in LAMMPS (81 atoms): 286 s on 4 vCPUs (AMD EPYC).", "r²SCAN relaxation, 6 runs (77 to 81 atoms): 21 to 33 s each on 16 vCPUs (AMD EPYC).", "r²SCAN single point, 6 runs (77 to 81 atoms): 7 to 28 s each on 16 vCPUs (AMD EPYC, Intel Xeon).", "HSE06 single point, 6 runs (77 to 81 atoms): 14 to 37 s each on 16 vCPUs (AMD EPYC, Intel Xeon)."]}